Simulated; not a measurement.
{"capacitor": "A film of polar (Pca2₁) Hf₀.₅Zr₀.₅O₂ (001), 8 cation planes thick, at the polar bulk's lattice, between Mo(110) electrodes, polarised upwards, with one O vacancy between cation planes 1 and 2, on a site that is fourfold in the bulk", "model": "It's a periodic stack at 0 K, which starts as one domain with abrupt, coherent interfaces, though the search may move their outermost anions. One slab of the electrode joins the film's top to the next image's bottom, which shorts the capacitor. The cell's area is 79.2 Å², each plane has 6 of the film's cations, and the electrodes are strained onto it. The alloy is one ordered arrangement, with the same composition in every layer, so its gap can differ from a random alloy's. Unless a change is named, the film starts stoichiometric, with each face ending in half of a plane of O, one for each outermost cation. Polarisation is counted from the cubic fluorite's, with every O kept between its two planes of cations.", "method": "Plane-wave PAW DFT in VASP 6.6.1 at 520 eV, with 2 irreducible k-points, Gaussian smearing of 0.15 eV and no spin. For each face the learned potential PET-MAD proposed structures, from a basin-hopping search of the registry and the outermost atoms' places, at one orientation of the electrode. Where it found several low ones, they were ranked by three DFT steps each, in a film of 6 cation planes whose middle was held as in the bulk. The whole stack's atoms and its third cell vector were then relaxed in r²SCAN+rVV10, with PET-MAD proposing the steps. Every other method is a single point on that structure. In that relaxed stack PET-MAD tried 6 anions to take. After three DFT steps its best starts had -1.48 eV (where the defect left its sort of site), -1.23 eV (where the defect left its sort of site), 0.26 eV (from the unrelaxed site), 0.00 eV and 0.70 eV over the one that was relaxed in r²SCAN+rVV10, as a neutral cell. The defect repeats every 79 Å² (1.3×10¹⁴ cm⁻²), with its nearest image 5.2 Å away. A defect can trade electrons with the electrodes, and a charged one is then a sheet of charge, which can cost more than a dilute one would. The O goes to O₂ at 0 K, with no zero-point energy or correction of the molecule's binding. Where atoms took each other's sites, the defect is given where it ended. The emptied site is carried with the cation planes beside it. The bands' shifts are those of the electrostatic potential at the cations. A barrier is the distance from the Fermi level to the film's band edge, extrapolated to its outermost cations along the straight line of the electrostatic potential at its middle's atoms, whose slope is the field. In a polar (001) fluorite that line is fitted with a tail from each face, which falls to 31% a plane, so its field is the one that the middle would have without the faces' distortions. r²SCAN+rVV10's edges are those of a crystal that repeats the film's middle, on a Γ-centred mesh and without spin–orbit coupling. A layer's offset is null where it lacks a fifth or more of the bulk's anions.", "known_errors": "These energies have no measured values to be checked against. Faces of nearly the same energy can have very different barriers, and the search can miss a lower one. Between HfO₂, Hf₀.₅Zr₀.₅O₂ and ZrO₂ on one electrode, beyond the usual shift between those films, 30% of the barriers differed by over 0.25 eV (14% of their mean), and the worst by 2.5 eV, which can reverse the change on switching. So such a difference may come from the face that was found, and not from the film or electrode.", "numerical_checks": "The relaxation took 5 DFT points, and left a largest force of 0.017 eV/Å. A single point with spin ended with no moment over 0.05 µB.", "doubts": ["Some of these results are doubtful; see the notes after them."], "the_film's_bulk": {"lattice": "stress-free", "atoms_in_its_cell": 12, "that_cell's_r²SCAN+rVV10_edges_A": [5.245, 5.035, 5.057], "angles_deg": [90.0, 90.0, 90.0], "gaps_eV": {"r²SCAN+rVV10": 4.59, "PBEsol": 4.03, "LDA": 3.97, "RPBE": 4.14, "TASK": 5.33, "HSE06": 5.75}, "the_polar_phase's_r²SCAN+rVV10_polarisation_across_the_film_uC_per_cm2": 54.7, "its_PBEsol_optical_permittivity": 5.22}, "the_electrodes": {"crystal": "bcc Mo", "face": "Mo(110)", "r²SCAN+rVV10_bulk_a_b_c_A": [3.14, 3.14, 3.14], "principal_strains_to_fit_the_film_percent": [2.6, 0.7], "atomic_planes": 5, "atoms_in_its_first_plane": {"Mo": 11}}, "energy_to_make_it_eV": {"r²SCAN+rVV10": 6.02, "PBEsol": 5.55, "LDA": 6.01, "RPBE": 4.99, "the_methods_agree_in_sign": "yes", "PBEsol_on_a_finer_k-mesh": 5.45}, "without_the_defect": {"outcome": "It stays polar, with 98% of the bulk's polarisation across its middle.", "r²SCAN+rVV10_barriers_at_the_bottom_and_top_eV": {"for_electrons": [1.57, 1.49], "for_holes": [3.03, 3.11]}, "r²SCAN+rVV10_upward_field_MV_per_cm": -0.4}, "r²SCAN+rVV10_surroundings": {"the_emptied_site": {"height_above_the_bottom_cation_plane_A": 1.26, "its_nearest_atoms_before_A": "Zr 2.14; Zr 2.16; Hf 2.18; Hf 2.26; O 2.56; O 2.56; O 2.57; O 2.65", "and_after_A": "O 1.58; Zr 2.23; O 2.23; Zr 2.39; Hf 2.41; O 2.46; Hf 2.46; O 2.59"}, "electrons_that_the_electrode's_own_atoms_gain_at_the_bottom_and_top_by_Bader": [0.56, 0.05], "cation_planes_from_the_bottom": {"height_A": [0.0, 2.57, 5.1, 7.63, 10.16, 12.68, 15.2, 17.69], "cations'_offset_above_their_layer's_anions_A": [null, 0.26, 0.29, 0.3, 0.3, 0.3, 0.3, null], "that_offset_in_the_bulk_A": [0.29, 0.29, 0.29, 0.29, 0.29, 0.29, 0.29, 0.29], "states_at_the_Fermi_level_per_eV_and_cation": [0.13, 0.0093, 0.0007, 4.8e-05, 5.9e-05, 0.00069, 0.0087, 0.17], "cations'_mean_Bader_charge_e": [2.38, 2.65, 2.67, 2.67, 2.67, 2.67, 2.66, 2.26], "that_offset_without_the_defect_A": [null, 0.27, 0.28, 0.28, 0.29, 0.29, 0.28, null], "the_defect's_shift_of_the_bands_against_the_Fermi_level_eV": [0.03, -0.23, -0.24, -0.17, -0.12, -0.08, -0.04, 0.0]}}, "r²SCAN+rVV10_structure": {"formula": "O95Hf24Zr24Mo55", "cell_A": [[5.245, 0.0, 0.0], [0.005, 15.105, 0.0], [1.517, 2.607, 31.64]], "only_these_atoms_are_printed": "those within 4.5 Å of the defect", "the_emptied_site_x_y_z_A": [1.41, 9.12, 1.26], "atoms_x_y_z_A": "Mo 1.52 9.16 -2.60; O 3.66 9.11 -1.34; O 1.29 9.10 -0.32; Zr 2.65 7.62 -0.12; Hf 4.96 10.27 -0.10; Zr 2.39 12.80 0.01; Hf 5.18 5.06 0.15; O 3.29 11.13 0.82; O 0.92 6.76 0.84; O 0.76 11.66 0.92; O 3.58 6.09 0.94; O 4.09 8.75 1.23; Hf 0.07 7.57 2.52; Zr 2.89 10.15 2.57; Hf 0.20 12.78 2.58; O 1.88 6.63 3.31; O 4.53 11.08 3.33; O 1.91 11.75 3.34; O 4.51 5.99 3.41; O 1.18 9.07 3.48; O 3.85 8.67 3.79; Hf 5.14 9.98 5.04; Zr 2.51 7.57 5.05"}, "notes_on_the_results": {"doubts": ["Atoms near the defect ended up to 1.3 Å from their sites, so the energy includes their moving, and it may be spread over several sites."]}, "run_times": ["r²SCAN+rVV10 relaxation of the film's bulk crystal in VASP (12 atoms): 974 s on 32 vCPUs (AMD EPYC).", "r²SCAN+rVV10, PBEsol, LDA, RPBE, TASK band edges of the film's bulk crystal in VASP (12 atoms): 110 s on 32 vCPUs (AMD EPYC).", "HSE06 band edges of the film's bulk crystal in VASP (12 atoms): 2,856 s on 32 vCPUs (AMD EPYC).", "r²SCAN+rVV10 Berry phases and PBEsol optical permittivity of the film's bulk crystal in VASP (12 atoms): 1,084 s on 32 vCPUs (AMD EPYC).", "r²SCAN+rVV10 relaxation of an electrode's bulk crystal in VASP (2 atoms): 164 s on 16 vCPUs (AMD EPYC).", "r²SCAN+rVV10 relaxation and single points of a molecule in VASP (2 atoms): 313 s on 16 vCPUs (AMD EPYC).", "search for an interface's structure with the learned potential PET-MAD, 2 runs (127 atoms): 973 to 1,125 s each on 32 vCPUs (AMD EPYC).", "first relaxation of a capacitor with the learned potential PET-MAD, 8 runs (163 to 199 atoms): 22 to 30 s each on 8 vCPUs (AMD EPYC).", "r²SCAN+rVV10 relaxation of a capacitor in VASP, with steps from PET-MAD, 14 runs (163 to 199 atoms): 1,521 to 5,478 s each on 32 vCPUs (AMD EPYC, Intel Xeon).", "search for a defect's site with the learned potential PET-MAD, 2 runs (199 atoms): 122 to 134 s each on 32 vCPUs (AMD EPYC).", "r²SCAN+rVV10 single point of a capacitor in VASP, with Bader charges by critic2, 2 runs (198 to 199 atoms): 1,913 to 2,092 s each on 32 vCPUs (Intel Xeon).", "PBEsol, LDA, RPBE single points of a capacitor in VASP, 2 runs (198 to 199 atoms): 1,890 to 2,089 s each on 32 vCPUs (AMD EPYC).", "PBEsol single point of a capacitor in VASP, 2 runs (198 to 199 atoms): 1,195 to 1,332 s each on 32 vCPUs (AMD EPYC, Intel Xeon).", "r²SCAN+rVV10 single point of a capacitor with spin in VASP, 2 runs (198 to 199 atoms): 3,318 to 4,545 s each on 32 vCPUs (AMD EPYC).", "TASK single point of a capacitor in VASP (199 atoms): 3,344 s on 32 vCPUs (AMD EPYC).", "r²SCAN+rVV10 band edges and Berry phase of a crystal that repeats the film's middle in VASP (12 atoms): 83 s on 32 vCPUs (AMD EPYC)."]}